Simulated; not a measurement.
{"formula": "YNb2Ru5B2", "space_group": "Cmmm", "property": "Bader charges", "method": {"name": "r²SCAN, with Bader's analysis of the density", "program": "our DFT code", "known_error": "In our tests on over 100 crystals, our DFT code's and VASP's mean charges of an element differed by 0.01 e in the median, and by about 0.3 e at most, in perchlorates, where our DFT code's match a calculation with all the electrons."}, "notes": ["Sites are numbered by element in the order of the structure's list, and are given only where an element's atoms differ by 0.05 e or more.", "A Bader charge is not an oxidation state: in a salt it's usually smaller, and in an alloy it also counts how the atoms share the space.", "Our own script averages the atoms' charges, and gives any maximum of the density on a bond between two like atoms of a non-metal or metalloid to those atoms.", "Electrons between the atoms, as in an electride, count as an atom's unless the density has a maximum there."], "values": {"mean_charges_e": {"Y": 1.62, "Nb": 1.31, "Ru": -0.71, "B": -0.33}, "charges_of_unlike_sites_e": {"Nb1": 1.18, "Nb2": 1.43, "Ru1": -0.44, "Ru2": -0.49, "Ru3": -0.77, "Ru4": -0.77}, "mean_basin_volumes_Å3": {"Y": 13.1, "Nb": 12.9, "Ru": 16.8, "B": 7.9}}, "structure": {"cell": {"a": 13.365, "b": 13.52, "c": 3.072}, "sites": [["Y", "4i", 0, 0.1759, 0], ["Nb", "4e", 0.25, 0.25, 0], ["Nb", "4g", 0.3251, 0, 0], ["Ru", "2c", 0.5, 0, 0.5], ["Ru", "2d", 0, 0, 0.5], ["Ru", "8q", 0.1088, 0.3317, 0.5], ["Ru", "8q", 0.1843, 0.1016, 0.5], ["B", "4g", 0.1214, 0, 0], ["B", "4i", 0, 0.3794, 0]], "relaxed_in": "r²SCAN", "starting_structure": "a guess, made by putting other elements into another crystal's structure, and relaxing or resizing it with learned potentials"}, "ground_state": {"method": "r²SCAN", "program": "our DFT code", "energy_above_hull_meV_per_atom": 0, "magnetic_order": "none"}, "run_times": {"this_property": ["Our DFT code, r²SCAN single point with Bader charges (20 atoms, 312 k-points): 30 s on 16 vCPUs (AMD EPYC)."]}}